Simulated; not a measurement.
{"material": "C2/m BiSe₂(100) on I-42d CuInSe₂(110)", "family": "junctions of semiconductors and insulators", "design": {"substrate": "CuInSe2", "film": "BiSe2", "fit": 1}, "method": "One abrupt interface between two stoichiometric slabs in vacuum, at 0 K, with the film strained to the substrate. Indices are on the axes of each space group's standard setting. Each crystal was relaxed beforehand in r²SCAN+rVV10 in VASP. The learned potential PET-MAD ranked its faces and endings, and with D3 chose the arrangement, and but for magnetic metals and some other magnets set the film's thinning and inner displacements and each slab's far face, which DFT holds as they are. r²SCAN+rVV10 in our DFT code (PAW, 480 eV, dipole correction) relaxed up to 6 Å on each side of the interface, and the same atoms of each slab alone, for up to three pairs of endings. The values are those of the pair with the highest work of separation less the cost of its two cuts, which is the potential's less what the bare slabs gain in DFT. Band edges are those of the unstrained bulk crystals in HSE06, plus any spin–orbit shift, lined up by the atoms' potentials in each slab's middle, and followed to the interface along any field there. The spin–orbit shifts of CuInSe₂ and BiSe₂ are HSE06's own, on that build. They're how far the whole zone's edges move, against the mean potential, when the coupling is turned on.", "check_against_measurements": {"summary": "The valence offsets were compared with published measurements on 103 pairs, whatever face was measured, and the conduction offsets on 40, many of them derived from measured gaps. They were 0.91 and 0.93 eV off (root mean square). Half of the valence offsets were within 0.38 eV, but 19 missed by over 1 eV, and the worst by 3.9 eV. Sorted afterwards, those with a face that is said to be made neutral by a partly filled plane, or with a warning of a field, did no better than predicting no change, and those with a gap of over 6 eV were about 1.2 eV off. The work and the dipole are unchecked. About a fifth of the library was added after this comparison: most of its magnets, ordered alloys and semimetals, every crystal of over 24 atoms, and those with Pr, Nd or a noble gas.", "properties": {"valence offset": {"bar": "missed, with a mean error in a change of 0.92 eV, against a bar of 0.35 and 1.76 for predicting no change", "least_change_taken_as_resolved": "0.95 eV"}, "conduction offset": {"bar": "missed, with a mean error in a change of 0.70 eV, against a bar of 0.35 and 1.42 for predicting no change", "least_change_taken_as_resolved": "0.95 eV"}}}, "known_limit": "Our DFT code often warns that a k-mesh, which is shifted off Γ, lacks the crystal's symmetry. For 107 bulk crystals with that warning, the HSE06 gaps were within 0.1 eV of VASP's. Its effect on the slabs is untested.", "warnings": ["Nothing tests how far the two crystals would react in time, or whether this interface could be grown. Other faces, endings or oxygen contents can give very different values."], "caution": "Some of these results are doubtful; see the notes after them.", "substrate": {"formula": "CuInSe2", "space_group": "I-42d", "lattice_lengths_A": [5.786, 5.786, 11.613], "face": "(110)", "cells_in_the_ending": 1, "outer_planes_before_relaxing": "CuInSe₂, CuInSe₂ at 2.2 Å", "on_the_relaxed_bare_face": "each element's outermost atom lies at a depth of 0.0 Å for Se, 0.8 Å for In and 0.9 Å for Cu", "hse06_gap_eV": 0.69, "r2scan_rvv10_gap_without_spin_orbit_coupling_eV": 0.03, "spin_orbit_coupling_included": true, "bare_ionisation_energy_eV": 5.5, "bare_electron_affinity_eV": 4.81}, "film": {"formula": "BiSe2", "space_group": "C2/m", "lattice_lengths_A": [16.756, 4.162, 12.138], "face": "(100)", "cells_in_the_ending": 1, "outer_planes_before_relaxing": "BiSe, Se at 0.7 Å, Bi at 1.3 Å, Se at 1.7 Å", "on_the_relaxed_bare_face": "each element's outermost atom lies at a depth of 0.0 Å for Se and 0.1 Å for Bi", "note": "The lattice lengths are the unstrained crystal's, and the bare levels the strained film's.", "hse06_gap_eV": 0.7, "r2scan_rvv10_gap_without_spin_orbit_coupling_eV": 1.05, "spin_orbit_coupling_included": true, "bare_ionisation_energy_eV": 5.38, "bare_electron_affinity_eV": 4.68}, "fit": "2 cells of BiSe₂(100) on 2 of CuInSe₂(110), with [010] along [1-10], in 95.0 Å² and 184 atoms; the film is strained by −1.7% and −4.3% in the plane and +2.2% along its normal", "values": {"valence_offset_eV": -0.47, "conduction_offset_eV": -0.46, "work_of_separation_J_per_m2": 0.68, "shortest_distance_across_A": 2.42, "interface_dipole_eV": -0.59, "alignment": "staggered (type II), with the lower conduction edge in BiSe₂ and the higher valence edge in CuInSe₂"}, "standard_errors": {}, "definitions": {"valence_offset_eV": "The film's valence edge less the substrate's.", "conduction_offset_eV": "The film's conduction edge less the substrate's.", "work_of_separation_J_per_m2": "The energy to part the interface into two relaxed slabs, with the film still strained.", "shortest_distance_across_A": "The shortest distance between an atom of the substrate and one of the film.", "interface_dipole_eV": "How far joining raises the film's levels against the substrate's, from where a common vacuum level puts them."}, "search": ["the learned potential PET-MAD, with D3's dispersion, relaxed 32 placings, and has a work of separation of 0.71 J/m² for this one", "CuInSe₂ ends, before relaxing and in one cell of its face, in CuInSe₂, CuInSe₂ at 2.2 Å", "BiSe₂ ends, before relaxing and in one cell of its face, in BiSe, Se at 0.7 Å, Bi at 1.3 Å, Se at 1.7 Å"], "other_endings": [], "bonding": "shortest distance across 2.42 Å (Se–Cu, the film's atom first); contacts within 1.17 times their covalent radii and 0.7 Å of both atoms' shortest: Se–Cu 2.1 per nm² at 2.42–2.45 Å, Se–In 2.1 per nm² at 2.60–2.70 Å, Bi–Se 2.1 per nm² at 2.83–2.91 Å", "structure": {"cell_A": [[4.713, 6.689, 0.0], [-9.493, 6.689, 0.0], [0.0, 0.0, 64.0]], "symbols": "Se Cu In Se Se Cu In Se Se Cu In Se Se Cu In Se Se Cu In Se Se Cu In Se Se Cu In Se Se Cu In Se Se Cu In Se Se Cu In Se Se Cu In Se Se Cu In Se Se Cu In Se Se Cu In Se Se Cu In Se Se Cu In Se Se Cu In Se Se Cu In Se Se Cu In Se Se Cu In Se Se Cu In Se Se Cu In Se Se Bi Se Bi Se Se Se Se Bi Se Bi Se Se Bi Se Bi Se Se Se Se Bi Se Bi Se Se Bi Se Bi Se Se Se Se Bi Se Bi Se Se Bi Se Bi Se Se Se Se Bi Se Bi Se Se Bi Se Bi Se Se Se Se Bi Se Bi Se Se Bi Se Bi Se Se Se Se Bi Se Bi Se Se Bi Se Bi Se Se Se Se Bi Se Bi Se Se Bi Se Bi Se Se Se Se Bi Se Bi Se", "substrate_atoms": 88, "positions_from_the_learned_potential_A": [[-4.78, 10.77, 7.48], [-6.83, 9.76, 8.2], [-1.91, 6.52, 8.18], [-6.94, 7.62, 7.31], [1.19, 4.34, 9.52], [-6.18, 6.82, 9.42], [-3.58, 9.95, 9.62], [-3.76, 7.38, 9.76], [-7.21, 7.45, 11.52], [4.7, 6.68, 11.63], [2.36, 3.38, 11.65], [-4.69, 10.96, 11.78], [-3.51, 7.63, 13.57], [-1.2, 3.34, 13.7], [-5.94, 6.69, 13.7], [1.1, 4.08, 13.82], [-4.84, 10.77, 15.62], [2.36, 3.34, 15.74], [0.0, 0.0, 15.74], [-7.06, 7.63, 15.86], [1.24, 4.28, 17.66], [-5.94, 6.69, 17.79], [-3.59, 10.03, 17.79], [-3.65, 7.42, 17.91], [-7.2, 7.42, 19.71], [0.0, 0.0, 19.83], [2.36, 3.34, 19.83], [-4.7, 10.97, 19.96], [-3.51, 7.63, 21.75], [-1.2, 3.34, 21.88], [-5.94, 6.69, 21.88], [1.1, 4.08, 22.0], [-4.83, 10.76, 23.79], [-7.12, 10.0, 23.9], [-4.76, 13.35, 23.91], [-7.05, 7.61, 24.06], [1.34, 4.23, 25.85], [-6.13, 6.8, 26.17], [-3.69, 10.1, 26.07], [-3.77, 7.48, 26.09], [-7.12, 7.32, 28.25], [-9.4, 6.7, 27.98], [-7.04, 9.85, 28.03], [-4.7, 10.98, 28.26], [-2.39, 4.08, 7.48], [0.28, 9.76, 8.2], [-9.01, 6.52, 8.18], [0.16, 7.62, 7.31], [-5.91, 4.34, 9.52], [0.92, 6.82, 9.42], [-1.19, 3.27, 9.62], [3.34, 7.38, 9.76], [-0.11, 7.45, 11.52], [-2.4, 6.68, 11.63], [-4.74, 3.38, 11.65], [-2.3, 4.27, 11.78], [-1.12, 0.94, 13.57], [-3.59, 10.03, 13.7], [1.16, 6.69, 13.7], [-1.29, 10.77, 13.82], [-2.45, 4.08, 15.62], [-0.03, 10.03, 15.74], [-2.39, 6.69, 15.74], [0.05, 7.63, 15.86], [-5.86, 4.28, 17.66], [1.16, 6.69, 17.79], [-1.2, 3.34, 17.79], [3.46, 7.42, 17.91], [-0.1, 7.42, 19.71], [-2.39, 6.69, 19.83], [-0.03, 10.03, 19.83], [-2.31, 4.28, 19.96], [-1.12, 0.94, 21.75], [-3.59, 10.03, 21.88], [1.16, 6.69, 21.88], [-1.29, 10.77, 22.0], [-2.47, 4.11, 23.77], [-4.77, 3.37, 23.96], [-2.44, 6.73, 23.98], [0.03, 7.64, 24.02], [-5.98, 4.37, 25.79], [1.24, 6.62, 25.84], [-1.07, 3.3, 25.82], [3.49, 7.4, 26.06], [-0.06, 7.4, 27.69], [-2.36, 6.79, 27.93], [-0.06, 10.0, 27.79], [-2.36, 4.36, 27.81], [-0.59, 7.95, 56.69], [-6.61, 5.44, 55.96], [-4.34, 12.71, 55.45], [-3.63, 2.56, 54.88], [-0.68, 3.01, 54.76], [-2.95, 10.38, 54.05], [-3.92, 5.31, 53.02], [2.44, 5.83, 52.57], [-8.96, 6.35, 52.16], [-3.19, 2.35, 51.41], [-5.39, 3.87, 50.87], [-4.07, 10.44, 50.64], [-0.51, 0.4, 49.68], [-1.56, 3.63, 49.46], [-1.34, 8.52, 48.89], [-5.19, 11.22, 48.25], [-7.08, 5.01, 47.89], [-2.94, 2.13, 47.27], [-1.19, 0.89, 46.25], [-6.55, 4.69, 45.62], [-1.37, 8.52, 45.27], [-7.58, 7.88, 44.63], [2.13, 6.08, 44.06], [-3.63, 2.62, 43.84], [-2.49, 9.3, 42.88], [-8.25, 5.84, 42.66], [-0.9, 0.7, 42.09], [-4.75, 3.39, 41.44], [-1.92, 3.88, 41.09], [-4.92, 11.03, 40.47], [-5.53, 6.45, 39.45], [0.96, 6.91, 38.82], [-0.92, 0.7, 38.47], [-4.78, 3.4, 37.83], [-6.92, 4.95, 37.26], [-5.61, 11.52, 37.04], [-2.04, 1.48, 36.08], [-3.09, 4.71, 35.85], [-2.88, 9.6, 35.26], [2.78, 5.6, 34.64], [-8.58, 6.09, 34.04], [-4.37, 3.12, 33.69], [-2.61, 1.84, 32.72], [-7.8, 5.54, 31.86], [-2.6, 9.28, 31.99], [1.17, 4.18, 30.13], [0.86, 6.98, 30.34], [-5.11, 3.64, 30.33], [-2.95, 4.61, 56.69], [-4.26, 8.78, 55.96], [-6.69, 9.37, 55.45], [-1.27, 5.9, 54.88], [1.68, 6.35, 54.76], [-5.3, 7.03, 54.05], [-1.56, 8.65, 53.02], [0.09, 2.49, 52.57], [-6.61, 9.7, 52.16], [-0.83, 5.69, 51.41], [-3.03, 7.21, 50.87], [-6.43, 7.1, 50.64], [1.85, 3.74, 49.68], [0.8, 6.97, 49.46], [-3.7, 5.18, 48.89], [-7.55, 7.87, 48.25], [-4.72, 8.36, 47.89], [-0.58, 5.48, 47.27], [1.16, 4.24, 46.25], [-4.2, 8.04, 45.62], [-3.72, 5.18, 45.27], [-5.22, 11.22, 44.63], [-0.23, 2.74, 44.06], [-1.27, 5.96, 43.84], [-4.84, 5.96, 42.88], [-5.89, 9.18, 42.66], [1.46, 4.05, 42.09], [-2.39, 6.74, 41.44], [0.44, 7.23, 41.09], [-7.27, 7.69, 40.47], [-3.17, 9.79, 39.45], [-1.4, 3.56, 38.82], [1.43, 4.05, 38.47], [-2.42, 6.74, 37.83], [-4.56, 8.29, 37.26], [-7.96, 8.18, 37.04], [0.31, 4.82, 36.08], [-0.73, 8.05, 35.85], [-5.25, 6.24, 35.26], [0.41, 2.26, 34.64], [-6.26, 9.46, 34.19], [-2.09, 6.52, 33.65], [-0.34, 5.25, 32.69], [-5.47, 8.91, 32.0], [-4.89, 6.09, 31.98], [3.56, 7.5, 29.94], [-1.57, 3.5, 30.5], [-3.39, 7.45, 30.01]], "relaxed_positions_A": [[-4.78, 10.77, 7.48], [-6.83, 9.76, 8.2], [-1.91, 6.52, 8.18], [-6.94, 7.62, 7.31], [1.19, 4.34, 9.52], [-6.18, 6.82, 9.42], [-3.58, 9.95, 9.62], [-3.76, 7.38, 9.76], [-7.21, 7.45, 11.52], [4.7, 6.68, 11.63], [2.36, 3.38, 11.65], [-4.69, 10.96, 11.78], [-3.51, 7.63, 13.57], [-1.2, 3.34, 13.7], [-5.94, 6.69, 13.7], [1.1, 4.08, 13.82], [-4.84, 10.77, 15.62], [2.36, 3.34, 15.74], [0.0, 0.0, 15.74], [-7.06, 7.63, 15.86], [1.24, 4.28, 17.66], [-5.94, 6.69, 17.79], [-3.59, 10.03, 17.79], [-3.65, 7.42, 17.91], [-7.2, 7.42, 19.71], [0.0, 0.0, 19.83], [2.36, 3.34, 19.83], [-4.7, 10.97, 19.96], [-3.51, 7.63, 21.75], [-1.2, 3.34, 21.88], [-5.94, 6.69, 21.88], [1.1, 4.08, 22.0], [-4.84, 10.76, 23.8], [-7.12, 10.01, 23.9], [-4.76, 13.35, 23.9], [-7.05, 7.61, 24.06], [1.34, 4.23, 25.86], [-6.11, 6.8, 26.16], [-3.68, 10.1, 26.06], [-3.76, 7.48, 26.09], [-7.11, 7.3, 28.25], [-9.38, 6.69, 27.98], [-7.02, 9.82, 28.0], [-4.69, 10.98, 28.27], [-2.39, 4.08, 7.48], [0.28, 9.76, 8.2], [-9.01, 6.52, 8.18], [0.16, 7.62, 7.31], [-5.91, 4.34, 9.52], [0.92, 6.82, 9.42], [-1.19, 3.27, 9.62], [3.34, 7.38, 9.76], [-0.11, 7.45, 11.52], [-2.4, 6.68, 11.63], [-4.74, 3.38, 11.65], [-2.3, 4.27, 11.78], [-1.12, 0.94, 13.57], [-3.59, 10.03, 13.7], [1.16, 6.69, 13.7], [-1.29, 10.77, 13.82], [-2.45, 4.08, 15.62], [-0.03, 10.03, 15.74], [-2.39, 6.69, 15.74], [0.05, 7.63, 15.86], [-5.86, 4.28, 17.66], [1.16, 6.69, 17.79], [-1.2, 3.34, 17.79], [3.46, 7.42, 17.91], [-0.1, 7.42, 19.71], [-2.39, 6.69, 19.83], [-0.03, 10.03, 19.83], [-2.31, 4.28, 19.96], [-1.12, 0.94, 21.75], [-3.59, 10.03, 21.88], [1.16, 6.69, 21.88], [-1.29, 10.77, 22.0], [-2.47, 4.1, 23.78], [-4.77, 3.36, 23.95], [-2.43, 6.73, 23.96], [0.03, 7.64, 24.03], [-5.97, 4.38, 25.78], [1.23, 6.62, 25.85], [-1.06, 3.29, 25.81], [3.49, 7.4, 26.07], [-0.06, 7.38, 27.73], [-2.36, 6.79, 27.92], [-0.06, 9.98, 27.76], [-2.36, 4.36, 27.83], [-0.58, 7.94, 56.69], [-6.61, 5.43, 55.96], [-4.33, 12.7, 55.45], [-3.62, 2.55, 54.88], [-0.67, 3.0, 54.76], [-2.94, 10.37, 54.05], [-3.91, 5.3, 53.01], [2.45, 5.82, 52.57], [-8.95, 6.34, 52.16], [-3.18, 2.33, 51.41], [-5.38, 3.86, 50.86], [-4.06, 10.43, 50.64], [-0.5, 0.39, 49.68], [-1.55, 3.62, 49.46], [-1.33, 8.51, 48.89], [-5.18, 11.21, 48.25], [-7.07, 5.0, 47.89], [-2.93, 2.12, 47.27], [-1.19, 0.88, 46.25], [-6.55, 4.68, 45.62], [-1.36, 8.51, 45.27], [-7.57, 7.87, 44.63], [2.14, 6.07, 44.06], [-3.62, 2.61, 43.84], [-2.48, 9.29, 42.88], [-8.24, 5.83, 42.65], [-0.89, 0.69, 42.08], [-4.74, 3.38, 41.44], [-1.91, 3.87, 41.09], [-4.91, 11.02, 40.46], [-5.52, 6.44, 39.45], [0.97, 6.89, 38.82], [-0.91, 0.69, 38.47], [-4.77, 3.39, 37.83], [-6.91, 4.94, 37.26], [-5.6, 11.51, 37.04], [-2.03, 1.47, 36.08], [-3.08, 4.7, 35.85], [-2.89, 9.6, 35.29], [2.77, 5.6, 34.63], [-8.57, 6.08, 34.04], [-4.38, 3.12, 33.71], [-2.61, 1.85, 32.73], [-7.83, 5.56, 31.84], [-2.6, 9.29, 31.96], [1.2, 4.16, 30.14], [0.9, 6.96, 30.36], [-5.15, 3.67, 30.31], [-2.94, 4.6, 56.69], [-4.25, 8.77, 55.96], [-6.68, 9.36, 55.45], [-1.26, 5.89, 54.88], [1.69, 6.34, 54.76], [-5.29, 7.02, 54.05], [-1.55, 8.64, 53.01], [0.1, 2.47, 52.57], [-6.6, 9.68, 52.16], [-0.83, 5.68, 51.41], [-3.02, 7.2, 50.86], [-6.42, 7.09, 50.64], [1.86, 3.73, 49.68], [0.81, 6.96, 49.46], [-3.69, 5.17, 48.89], [-7.54, 7.86, 48.25], [-4.71, 8.35, 47.89], [-0.57, 5.47, 47.27], [1.17, 4.23, 46.25], [-4.19, 8.03, 45.62], [-3.71, 5.17, 45.27], [-5.21, 11.21, 44.63], [-0.22, 2.73, 44.06], [-1.26, 5.95, 43.84], [-4.84, 5.95, 42.88], [-5.88, 9.17, 42.65], [1.47, 4.04, 42.08], [-2.38, 6.73, 41.44], [0.45, 7.22, 41.09], [-7.26, 7.68, 40.46], [-3.16, 9.78, 39.45], [-1.39, 3.55, 38.82], [1.44, 4.04, 38.47], [-2.41, 6.73, 37.83], [-4.55, 8.28, 37.26], [-7.95, 8.17, 37.04], [0.32, 4.81, 36.08], [-0.72, 8.04, 35.85], [-5.25, 6.25, 35.29], [0.4, 2.26, 34.63], [-6.26, 9.45, 34.21], [-2.1, 6.51, 33.67], [-0.34, 5.25, 32.7], [-5.49, 8.92, 32.01], [-4.89, 6.1, 31.94], [3.58, 7.5, 29.93], [-1.53, 3.49, 30.47], [-3.39, 7.46, 30.0]], "largest_force_eV_per_A": 0.028}, "notes_on_the_results": {"warnings": ["r²SCAN all but closes CuInSe₂'s gap, so its edges are less sure.", "The slab of BiSe₂ carries a field, by which its levels are put 0.17 eV lower at the interface than in its middle. The values are less sure for that.", "The joined cell has rearranged, moving an atom of Se in BiSe₂ by 2.3 Å, and another search could end elsewhere.", "Alone, the slab of BiSe₂ has rearranged, moving an atom of Bi by 2.0 Å. Its bare levels are that slab's, and the work is measured against it.", "The comparison with measurements had no search of the whole zone, and took every spin–orbit shift from r²SCAN, so it doesn't test how the edges of CuInSe₂ and BiSe₂ are found here."]}, "run_times": ["structure search with the learned potential PET-MAD and D3 (184 atoms): 426 s on 16 vCPUs (AMD EPYC).", "r²SCAN+rVV10 potentials and edges of a bulk crystal in our DFT code, 2 runs (8 to 12 atoms): 10 to 14 s each on 16 vCPUs (AMD EPYC).", "HSE06 band edges of a bulk crystal in our DFT code, 2 runs (8 to 12 atoms): 13 to 15 s each on 16 vCPUs (AMD EPYC).", "r²SCAN+rVV10 relaxation of a slab in our DFT code, 3 runs (88 to 184 atoms): 94 to 774 s each on 16 vCPUs (AMD EPYC).", "r²SCAN+rVV10 single point of a slab in our DFT code, 3 runs (88 to 184 atoms): 113 to 608 s each on 16 vCPUs (AMD EPYC).", "HSE06 band edges of CuInSe₂, at listed points and over the zone, in our DFT code (8 atoms): 32 s on 16 vCPUs (Intel Xeon).", "HSE06 band edges of CuInSe₂ over the zone, without and with spin–orbit coupling, each started from r²SCAN, in our DFT code (8 atoms): 376 s on 16 vCPUs (Intel Xeon).", "HSE06 band edges of BiSe₂, at listed points and over the zone, in our DFT code (12 atoms): 23 s on 16 vCPUs (AMD EPYC).", "HSE06 band edges of BiSe₂ over the zone, without and with spin–orbit coupling, each started from r²SCAN, in our DFT code (12 atoms): 514 s on 16 vCPUs (Intel Xeon)."]}